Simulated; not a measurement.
{"formula": "RhTi5S10", "space_group": "P-1", "property": "orbital make-up of the electronic states", "method": {"name": "r²SCAN, with Löwdin's projections of the states", "program": "our DFT code", "known_error": "In our tests on 61 crystals, our DFT code and VASP agreed within 0.05 eV on a centre and 1 point on a share nine times in ten, but another choice of orbitals often changes a share by 10 to 60% of itself, and typically moves a centre by 0.1 eV, or by 0.3 for an early metal's d and 0.7 for a metal's p."}, "notes": ["Our DFT code projects the states on free atoms' orbitals, made orthogonal by Löwdin's method, and our own script averages over energy, so counts and shares are approximate.", "A shell's centre is the mean energy of the middle 80% of its filled states, over all its element's atoms, and its marks are the means around their 10% and 90% points. Its count includes its share of the bonds, so a formally empty shell has one too.", "Energies are from the Fermi level, and states are counted down to −12 eV, or −17 for Ti 3d and S 3p. A shell may have gaps between its marks, so its centre is a mean and needn't be a level. Weight in a distant band can pull a mark far out, and the centre too.", "Densities of states are of both spins, and are converged to about 5%, except beside narrow peaks and in dips. Those at the Fermi level are averaged over about 0.1 eV, so beside a steep edge they take in its tail.", "The rest of the states lies in shells that aren't named, such as most elements' outer s, or in no orbital, as between the atoms. Most metals' empty p shells aren't projected on, so their neighbours' counts and shares take in part of that weight."], "structure": {"cell": {"a": 5.913, "b": 6.685, "c": 8.191, "alpha": 106.25, "beta": 110.89, "gamma": 90.17}, "sites": [["Rh", "1a", 0, 0, 0], ["Ti", "1e", 0.5, 0.5, 0], ["Ti", "2i", 0.1027, 0.6933, 0.2117], ["Ti", "2i", 0.308, 0.1039, 0.6037], ["S", "2i", 0.0151, 0.9552, 0.6999], ["S", "2i", 0.1879, 0.4497, 0.6996], ["S", "2i", 0.2136, 0.3458, 0.0976], ["S", "2i", 0.378, 0.8456, 0.0986], ["S", "2i", 0.4184, 0.7528, 0.504]], "relaxed_in": "r²SCAN", "starting_structure": "a guess, made by putting other elements into another crystal's structure, and relaxing or resizing it with learned potentials"}, "values": {"filled_shells": {"Rh 4d": {"electrons_per_atom": 7.9, "centre_eV": -3.06, "lower_mark_eV": -5.7, "upper_mark_eV": -0.9}, "Ti 3d": {"electrons_per_atom": 2.7, "centre_eV": -3.41, "lower_mark_eV": null, "upper_mark_eV": -0.6}, "S 3p": {"electrons_per_atom": 4.5, "centre_eV": -3.76, "lower_mark_eV": -5.8, "upper_mark_eV": -1.7}}, "states_at_the_fermi_level_per_eV_per_atom": 0.32, "mean_states_per_eV_per_atom_in_ranges_from_the_fermi_level": {"−1.5 to 0 eV": 0.32, "−0.3 to 0 eV": 0.38, "0 to 0.3 eV": 0.33, "0 to 1.5 eV": 0.77}, "shares_at_the_fermi_level_percent": {"Ti 3d": 61, "S 3p": 20, "Rh 4d": 14, "the rest": 5}, "states_at_the_fermi_level_per_eV_per_atom_of_its_element": {"Rh 4d": 0.7, "Ti 3d": 0.62, "S 3p": 0.1}}, "ground_state": {"method": "r²SCAN", "program": "our DFT code", "energy_above_hull_meV_per_atom": 0, "magnetic_order": "none"}, "notes_on_the_results": {"notes": ["Part of Ti 3d lies far down, among the s bands, which pull its lower mark down to −8.4 eV, so that isn't given as a value.", "Within 1.5 eV of the Fermi level the density of states, per eV and atom and averaged over about 0.1 eV, is highest (1.60) at the upper end of that range. Within 1.5 eV of the Fermi level it is lowest (0.035) at −0.75 eV."]}, "run_times": {"this_property": ["Our DFT code, r²SCAN single point with density of states (16 atoms, 210 k-points, 1,188-point k-mesh for the density of states): 95 s on 16 vCPUs (AMD EPYC)."]}}